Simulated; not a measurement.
{"formula": "GaMo4Te8", "space_group": "F-43m", "property": "band gap", "method": {"name": "HSE06, without phonons or spin–orbit coupling", "program": "dft", "known_error": "We have no test on such magnets, and in our tests on 44 magnetic insulators of 3d metals HSE06 missed the measured gap by 0.7 eV on average."}, "notes": ["The least direct gap is taken within one spin.", "Spin–orbit coupling, which is left out, may narrow this gap.", "In our tests on 257 tellurides, it took 0.2 eV off the gap in the median, and up to 0.6.", "HSE06's band edges were sought on its k-mesh, at points where the ground state's bands lie at or near their edges, and where its own levels pointed to a narrower gap. So a place that symmetry doesn't fix is usually taken from those bands, and is only rough.", "An atomic sphere holds only a third to three quarters of a 4d or 5d ion's spin.", "Coordinates of k are in the reciprocal axes of the conventional cell.", "The remaining notes are on the crystal's structure and ground state.", "r²SCAN+rVV10 can choose the wrong magnetic order, or give one to a crystal that really has none."], "caution": "Some of these results are doubtful; see the notes after them.", "values": {"band_gap_eV": 0.75, "gap_type": "indirect, but nearly direct", "valence_top_at": "near k = (0.67, 0, 0)", "conduction_bottom_at": "W", "least_direct_gap_eV": 0.77, "least_direct_gap_at": "X", "band_gap_with_spin_orbit_eV": null, "sizes_of_the_largest_moments_within_atomic_spheres_μB": {"Mo": 0.24}}, "structure": {"cell": {"a": 10.927}, "sites": [["Ga", "4a", 0, 0, 0], ["Mo", "16e", 0.4022, 0.4022, 0.4022], ["Te", "16e", 0.1378, 0.1378, 0.1378], ["Te", "16e", 0.6369, 0.6369, 0.6369]], "relaxed_in": "r²SCAN+rVV10", "starting_structure": "a guess, made by putting other elements into another crystal's structure, and relaxing or resizing it with learned potentials"}, "ground_state": {"method": "r²SCAN+rVV10", "program": "dft", "energy_above_hull_meV_per_atom": 14, "band_gap_eV": 0.24, "band_gap_with_spin_orbit_eV": 0.2, "magnetic_order": "ferromagnetic", "kind_of_order_is_decided_in_this_method": false}, "notes_on_the_results": {"notes": ["Both edges belong to the minority spin.", "HSE06 can hold up moments and open a false gap in a compound of a 4d or 5d metal that is really a metal, as many ruthenates and molybdates are.", "HSE06 with spin–orbit coupling isn't set up here for magnets. The change that the coupling makes in r²SCAN+rVV10 would leave a gap of 0.71 eV, but what it does to this partly filled shell there needn't hold in HSE06.", "The remaining notes are on the crystal's structure and ground state.", "The magnetic order is undecided, since no other order was obtained on this structure.", "A distortion to a lower symmetry strains the crystal by up to 0.9% and shifts atoms by up to 0.06 Å, which is averaged out in the structure that is given."]}, "run_times": {"this_property": ["HSE06 single point with band energies, 2 runs (13 atoms, 3×3×3 k-mesh, bands at 5 k-points, spin-polarised): 63 to 82 s each on 16 vCPUs (AMD EPYC).", "PBEsol+U single point, 2 runs (13 atoms, 2×2×2 k-mesh, spin-polarised): 11 to 18 s each on 4 vCPUs (Intel Xeon).", "PBEsol+U search for the lowest filling of the orbitals (13 atoms, 2×2×2 k-mesh, spin-polarised, light settings): 76 s on 4 vCPUs (Intel Xeon).", "HSE06 single point (13 atoms, 3×3×3 k-mesh, spin-polarised): 38 s on 16 vCPUs (AMD EPYC).", "Together these used 56 vCPU-minutes."]}}